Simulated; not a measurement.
{"property": "segregation of a dopant, solute or vacancy to a planar fault", "host": "SiC", "host_structure": "zinc-blende", "fault": "coherent twin boundary on (1 1 1)", "guest": "Pb on a site of Si, neutral", "series": ["Guests on sites of Si at the coherent twin boundary on (1 1 1) in zinc-blende SiC"], "definition": "A segregation energy is that of the cell with the guest at a site, less that with it at the reference, 8.5 Å from the fault's middle. A negative one means that the fault binds the guest. The twin is a rotated one, which keeps the crystal's polarity. The record is for this charge alone, which needn't be the stable one.", "method": "r²SCAN, with plane waves and PAW, in a fixed periodic cell of 336 sites, in which the faults lie 18 Å apart and the guest 10.7 Å from its images. The learned potential PET-MAD, which knows no charge, relaxed 24 starts, with the guest or its neighbours pushed off each site. r²SCAN relaxed every atom, from each ideal site, shaken and without symmetry. The plane waves faded out smoothly about a cutoff of 390 eV, with Gaussian smearing of 0.01 eV, and energies are taken to zero width. The k-mesh was 2×2×1, shifted off Γ. The DFT code's search for lower electronic states ran on each final structure, and included magnetic ones. HSE06 and PBEsol repeated the main sites as single points on r²SCAN's structures, at 390 and 390 eV. The structures were scaled by 1.000 for PBEsol, which brings the pure host to that functional's own volume. There is no spin–orbit coupling, and no vibration or temperature. Neighbours are listed out to 2.30 Å, or to 1.22 times the nearest one's distance if that is more.", "known_errors": "No segregation energy has been checked against a measurement. Wider or longer cells moved ten guests' energies by 0.003 eV (3%) on average, and at most by 0.019. A search with about three times the starts, and harder shakes, changed one of 32 cases drawn at random by over 0.01 eV: an interstitial H, by 0.08. None of those guests had a lone pair.", "segregation_energy_on_the_site_nearest_the_fault's_middle_eV": {"r2SCAN": -0.052, "HSE06": -0.047, "PBEsol": -0.045}, "agreement": "The methods agree on the sign. They span 0.007, or 15% of their mean size.", "sites": [{"height_ang": -0.95, "segregation_energy_eV": {"r2SCAN": -0.052, "HSE06": -0.047, "PBEsol": -0.045}, "r2SCAN": {"without_the_guest": {"stacking": "hexagonal", "neighbours_ang": "3 C at 1.888, 1 C at 1.893", "bader_charge_e": 2.88}, "neighbours_ang": "3 C at 2.152, 1 C at 2.157", "move_off_the_site_ang": 0.0, "bader_charge_e": 1.16, "gap_on_a_mesh_that_misses_the_band_edges_eV": 2.27}}, {"height_ang": 1.57, "segregation_energy_eV": {"r2SCAN": 0.035, "HSE06": 0.041, "PBEsol": 0.044}, "r2SCAN": {"without_the_guest": {"stacking": "cubic", "neighbours_ang": "4 C at 1.885", "bader_charge_e": 2.9}, "neighbours_ang": "1 C at 2.149, 3 C at 2.154", "move_off_the_site_ang": 0.03, "bader_charge_e": 1.19, "gap_on_a_mesh_that_misses_the_band_edges_eV": 2.25}}, {"height_ang": -3.47, "segregation_energy_eV": {"r2SCAN": 0.009}, "r2SCAN": {"without_the_guest": {"stacking": "cubic", "neighbours_ang": "4 C at 1.886", "bader_charge_e": 2.89}, "neighbours_ang": "3 C at 2.149, 1 C at 2.154", "move_off_the_site_ang": 0.0, "bader_charge_e": 1.16, "gap_on_a_mesh_that_misses_the_band_edges_eV": 2.29}}, {"height_ang": 4.09, "segregation_energy_eV": {"r2SCAN": 0.004}, "r2SCAN": {"without_the_guest": {"stacking": "cubic", "neighbours_ang": "4 C at 1.886", "bader_charge_e": 2.89}, "neighbours_ang": "4 C at 2.151", "move_off_the_site_ang": 0.0, "bader_charge_e": 1.16, "gap_on_a_mesh_that_misses_the_band_edges_eV": 2.26}}, {"height_ang": 6.6, "segregation_energy_eV": {"r2SCAN": 0.001}, "r2SCAN": {"without_the_guest": {"stacking": "cubic", "neighbours_ang": "4 C at 1.886", "bader_charge_e": 2.89}, "neighbours_ang": "3 C at 2.150, 1 C at 2.155", "move_off_the_site_ang": 0.0, "bader_charge_e": 1.16, "gap_on_a_mesh_that_misses_the_band_edges_eV": 2.26}}, {"height_ang": -8.5, "role": "the reference", "stands_at_eV": 0.0, "r2SCAN": {"without_the_guest": {"stacking": "cubic", "neighbours_ang": "4 C at 1.886", "bader_charge_e": 2.89}, "neighbours_ang": "3 C at 2.150, 1 C at 2.155", "move_off_the_site_ang": 0.0, "bader_charge_e": 1.16, "gap_on_a_mesh_that_misses_the_band_edges_eV": 2.28}}], "change_in_the_fault's_energy_for_each_percent_of_those_sites_mJ_per_m2": {"about": "It's an estimate for dilute guests spread at random, with no segregation. One part sums the energies on the 4 atomic planes of Si nearest the fault, and is uncertain by about 0.4, from the reference alone. The other is from the fault's own stress, as each per cent changes the lattice by +0.2%, taken as alike along all axes.", "r2SCAN": 1.1, "its_parts": {"from_the_sites": -0.1, "from_the_lattice": 1.2}}, "relaxation_volume_at_the_reference_from_the_cell's_pressure_r2SCAN_ang3": 12.4, "clean_fault_r2SCAN": {"energy_mJ_per_m2": -2.4, "expansion_along_the_normal_ang": 0.007, "volume_for_each_site_ang3": 10.34}, "perfect_crystal_r2SCAN": {"space_group": "F-43m (216)", "unstrained_cell_to_which_the_indices_refer": {"a_ang": 4.356, "b_ang": 4.356, "c_ang": 4.356, "alpha": 90.0, "beta": 90.0, "gamma": 90.0}, "bulk_modulus_at_fixed_shape_and_sites_GPa": 227, "unstrained_gap_eV": 1.72}, "structures_r2SCAN": {"about": "The atoms are those nearest the guest, in Å from it, with z along the fault's normal.", "cell_ang": [[9.241, -5.336, 0.0], [0.0, 10.671, 0.0], [0.0, 0.0, 35.227]], "at_a_height_of_-0.95_ang": ["Pb 0.000 0.000 0.000", "C 1.753 1.012 -0.731", "C 0.000 -2.024 -0.731", "C -1.753 1.012 -0.731", "C 0.000 0.000 2.157", "Si 1.584 2.707 -0.013", "Si 3.136 0.018 -0.013", "Si -1.552 -2.725 -0.013", "Si 1.552 -2.725 -0.013", "Si -3.136 0.018 -0.013", "Si -1.584 2.707 -0.013", "Si 0.000 -1.805 2.581", "Si 1.563 0.903 2.581", "Si -1.563 0.903 2.581", "Si 1.578 0.911 -2.573", "Si 0.000 -1.822 -2.574", "Si -1.578 0.911 -2.573"], "at_the_reference": ["Pb 0.000 0.000 0.000", "C 1.753 1.012 -0.724", "C 0.000 -2.025 -0.724", "C -1.753 1.012 -0.724", "C 0.000 0.000 2.155", "Si 1.580 2.710 -0.011", "Si 3.137 0.013 -0.011", "Si -1.557 -2.723 -0.011", "Si 1.557 -2.723 -0.011", "Si -3.137 0.013 -0.011", "Si -1.579 2.710 -0.011", "Si -1.562 -0.902 2.576", "Si 1.562 -0.902 2.576", "Si 0.000 1.804 2.576", "Si 1.579 0.912 -2.567", "Si 0.000 -1.823 -2.567", "Si -1.579 0.912 -2.567"]}, "run_times": ["r²SCAN relaxation of the perfect crystal, in the DFT code (2 atoms): 8 s on 8 vCPUs (AMD EPYC).", "r²SCAN relaxation of a fault, with single points of it and of the perfect crystal, in the DFT code (28 atoms): 40 s on 16 vCPUs (AMD EPYC).", "a search of a guest's sites and forms on the learned potential PET-MAD (336 atoms): 228 s on 16 vCPUs (Intel Xeon).", "r²SCAN runs of the wide cell without a guest, in the DFT code, 2 runs (336 atoms): 35 to 84 s each on 16 vCPUs (AMD EPYC, AMD EPYC 9755).", "r²SCAN relaxation and single point of a guest at one site, in the DFT code, 6 runs (336 atoms): 339 to 1,644 s each on 16 vCPUs (Intel Xeon, Intel Xeon 6975P-C).", "HSE06 single points on r²SCAN's structures, in the DFT code (336 atoms): 52 s on one H100.", "PBEsol search for the perfect crystal's volume, in the DFT code (2 atoms): 3 s on 8 vCPUs (AMD EPYC).", "PBEsol single points on r²SCAN's structures, in the DFT code, 3 runs (336 atoms): 182 to 218 s each on 16 vCPUs (Intel Xeon, Intel Xeon 6975P-C)."]}